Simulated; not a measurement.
{"formula": "La8SnAs5", "space_group": "I-4", "property": "magnetic ground state among collinear orders", "method": {"name": "r²SCAN+rVV10", "program": "dft", "known_error": "On metals with no moment on V to Ni or in an f shell in our tests, it told rightly whether a magnet has a net moment or is an antiferromagnet in 4 of 7, gave moments to 7 of 18 that have no magnetic order, and made weak magnets' moments several times too large. Its competing phases and elements may have used any of our builds. Put on one zero, their energies agreed within 0.13 meV per atom in nine of ten, but about one magnetic run in fifty ended in another state."}, "notes": ["The values leave out spin–orbit coupling."], "values": {"magnetic_order": "none", "kind_of_order_is_decided_in_this_method": true, "net_moment_μB_per_formula_unit": 0.0}, "structure": {"cell": {"a": 9.312, "c": 9.231}, "sites": [["La", "8g", 0.0587, 0.3353, 0.9359], ["La", "8g", 0.0708, 0.1865, 0.3085], ["Sn", "2a", 0, 0, 0], ["As", "2c", 0, 0.5, 0.25], ["As", "8g", 0.1307, 0.2415, 0.6263]], "relaxed_in": "r²SCAN+rVV10", "starting_structure": "a guess, made by putting other elements into a known structure and scaling its cell"}, "ground_state": {"method": "r²SCAN+rVV10", "program": "dft", "energy_above_hull_meV_per_atom": 36}, "notes_on_the_results": {"notes": ["No lower state came from starting with parallel or opposed spins. The first, coarse run had moments, which died in the relaxation."]}}